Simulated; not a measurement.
{"series": "Local modes of N_O–Y_Hf(+2) across hosts", "what_changes": "the host", "about": "These values are gathered from the members' own records, and the series may have further members that aren't given here. A pair of members is compared in the methods that have both. The methods disagree on it if two put it in opposite orders, each by more than any stated margin, and it's otherwise too close to tell if one is within that margin. Signs are counted likewise. A percentage is null where the mean size is within the margin. Agreement between methods doesn't show that they're right.", "quantities": [{"quantity": "the harmonic wavenumber of the highest local vibrational mode of the defect's light atoms and their neighbours, in cm⁻¹", "methods_and_checks": ["Plane-wave PAW DFT in VASP, by finite displacements, in cells of 64 to 224 sites. Each method relaxes the defect itself, on one fixed lattice. A mode counts as local only outside the host's phonon bands, so a defect with none may still vibrate faster than one whose mode lies in a gap between them. Another method's value is for the mode that is highest in r²SCAN, though it may not be that method's own highest. It's r²SCAN's value times their ratio, which may be from a smaller cell or fewer k-points. A small v is a vacancy. For modes of heavier atoms, r²SCAN passed a check against 45 measured lines in semiconductors, with none in an oxide. It found no mode for one. Its harmonic values of the rest were 2.0% off on average and 9% at worst, and its changes between defects in one host were 8% off, with the right sign in 269 of the 270 that were over 3%. HSE06 was about 2% off, and PBEsol and RPBE 3 to 4% too low."], "members": [{"member": "Hf₀.₅Zr₀.₅O₂ in hafnia's polar orthorhombic form, with Hf and Zr in alternate (001) planes", "note": "In r²SCAN it lies 20% above the host's phonon bands. The light atom with the largest share is N (65%), which is nearest to O at 1.46 Å and O at 1.47 Å.", "r²SCAN": 939.0, "HSE06": 999.0, "PBEsol": 938.0, "RPBE": 914.0}, {"member": "polar orthorhombic HfO₂", "note": "In r²SCAN it lies 19% above the host's phonon bands. The light atom with the largest share is N (66%), which is nearest to O at 1.47 Å and O at 1.48 Å.", "r²SCAN": 937.0, "HSE06": 998.0, "PBEsol": 936.0, "RPBE": 914.0}], "agreement": {"margin": 10.0, "all methods": {"on_each_member's_sign": {"agree": 2, "disagree": 0}, "on_each_pair's_order": {"agree": 0, "disagree": 0, "too_close_to_tell": 1}}, "HSE06 against r²SCAN": {"on_each_member's_sign": {"agree": 2, "disagree": 0}, "on_each_pair's_order": {"agree": 0, "disagree": 0, "too_close_to_tell": 1}, "mean_difference": 60.5, "mean_absolute_difference_as_percent_of_the_mean_size": 6.4, "mean_absolute_difference_in_changes_between_members_as_percent_of_their_mean_size": null}, "PBEsol against r²SCAN": {"on_each_member's_sign": {"agree": 2, "disagree": 0}, "on_each_pair's_order": {"agree": 0, "disagree": 0, "too_close_to_tell": 1}, "mean_difference": -1.0, "mean_absolute_difference_as_percent_of_the_mean_size": 0.1, "mean_absolute_difference_in_changes_between_members_as_percent_of_their_mean_size": null}, "RPBE against r²SCAN": {"on_each_member's_sign": {"agree": 2, "disagree": 0}, "on_each_pair's_order": {"agree": 0, "disagree": 0, "too_close_to_tell": 1}, "mean_difference": -24.0, "mean_absolute_difference_as_percent_of_the_mean_size": 2.6, "mean_absolute_difference_in_changes_between_members_as_percent_of_their_mean_size": null}}}]}